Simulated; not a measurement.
{"material": "amorphous Al₅₂Si₄₈ oxynitride with 13% N", "family": "silicate, aluminate and oxynitride glasses", "design": {"Al": 52, "Mg": 0, "Sr": 0, "La": 0, "Y": 0, "Sc": 0, "Ta": 0, "Ti": 0, "nitrogen": 13}, "nominal_atomic_percent": {"Al": 19.74, "Si": 18.23, "O": 53.97, "N": 8.06}, "method": "One small cell of this glass, which a learned potential quenched from the melt. r²SCAN in the DFT code relaxed the atoms without spin, in a cell whose volume the potential had set, and HSE06 was run on the result. A gap lies between a cell's highest filled and lowest empty levels at Γ, so tail and defect states count. The formation energy is from the elements' crystals and O₂ and N₂ molecules, with no correction. The quench is many orders of magnitude faster than any real melt's, and the glass has no hydrogen or pores, so a deposited film may be denser or lighter. This composition may crystallise, unmix or lose nitrogen when it is really melted.", "check_against_measurements": "None of these values has been checked against measurements.", "atoms_in_the_cell": {"Al": 16, "N": 6, "O": 43, "Si": 14}, "shows_crystalline_order": false, "formation_energy_ev_per_atom": -2.737, "r2scan_gap_ev": 4.451, "hse06_gap_ev": 5.418, "relaxation": {"converged": true, "steps": 6, "energy_change_ev": -0.058, "largest_force_left_ev_per_angstrom": 0.044}, "structure_from_the_learned_potential": {"cubic_cell_side_angstrom": 9.981, "positions_angstrom": {"Al": [[9.724, 9.365, 2.566], [2.849, 5.56, 5.023], [6.971, 9.71, 7.818], [8.794, 2.27, 7.764], [7.357, 3.489, 4.307], [4.891, 6.514, 7.277], [6.947, 4.767, 1.562], [3.199, 1.212, 4.043], [6.677, 6.597, 9.236], [1.589, 7.013, 1.751], [9.526, 5.21, 5.648], [2.067, 8.495, 4.414], [8.324, 0.572, 0.628], [4.777, 8.318, 4.616], [7.385, 0.168, 4.638], [6.401, 2.198, 9.265]], "N": [[6.225, 9.1, 3.681], [8.152, 9.396, 6.3], [8.776, 4.549, 1.56], [7.813, 0.928, 8.926], [4.606, 1.943, 9.468], [0.086, 1.415, 6.699]], "O": [[7.285, 7.935, 8.18], [6.471, 4.419, 5.483], [3.365, 4.344, 9.169], [2.136, 0.852, 2.695], [8.196, 8.97, 1.658], [1.125, 5.552, 2.601], [1.204, 5.436, 5.461], [8.703, 4.123, 6.832], [7.403, 1.865, 4.763], [2.322, 2.018, 5.26], [3.199, 7.309, 1.153], [4.872, 7.148, 8.974], [3.493, 9.338, 9.428], [6.857, 0.982, 1.557], [1.078, 8.294, 2.923], [2.705, 1.047, 7.682], [0.651, 2.969, 2.665], [8.979, 4.409, 4.114], [7.057, 3.707, 0.05], [9.499, 3.091, 9.172], [6.513, 6.251, 0.906], [3.235, 7.173, 4.417], [3.451, 5.526, 6.854], [4.587, 2.066, 3.52], [9.192, 0.077, 4.107], [2.105, 2.388, 0.516], [5.506, 8.729, 0.994], [6.306, 5.465, 7.835], [8.701, 5.739, 9.151], [8.528, 6.616, 5.952], [1.302, 5.766, 8.493], [4.196, 3.773, 1.513], [9.969, 0.775, 1.348], [9.776, 7.819, 7.933], [5.335, 7.602, 6.066], [5.311, 0.154, 7.659], [1.728, 3.461, 7.337], [0.456, 7.345, 0.473], [3.5, 9.558, 4.554], [0.946, 8.975, 5.638], [3.829, 4.546, 4.054], [6.263, 3.991, 2.959], [6.875, 2.825, 7.637]], "Si": [[4.213, 8.097, 0.208], [8.694, 4.222, 9.921], [9.955, 4.442, 2.721], [1.734, 1.946, 6.732], [0.126, 6.703, 9.048], [4.623, 3.591, 3.077], [4.018, 0.626, 8.533], [2.421, 4.756, 7.94], [8.468, 7.828, 6.966], [7.042, 4.283, 6.948], [1.267, 1.801, 1.763], [9.731, 0.056, 5.744], [6.534, 9.401, 2.057], [3.565, 3.073, 0.19]]}}, "structure_relaxed_by_dft": {"cubic_cell_side_angstrom": 9.981, "positions_angstrom": {"Al": [[9.73, 9.363, 2.573], [2.839, 5.547, 5.01], [6.981, 9.721, 7.837], [8.809, 2.283, 7.776], [7.35, 3.475, 4.316], [4.876, 6.522, 7.28], [6.921, 4.757, 1.564], [3.202, 1.192, 4.041], [6.676, 6.588, 9.245], [1.614, 7.003, 1.767], [9.522, 5.22, 5.644], [2.064, 8.479, 4.434], [8.327, 0.587, 0.64], [4.774, 8.303, 4.61], [7.377, 0.157, 4.633], [6.393, 2.21, 9.243]], "N": [[6.208, 9.101, 3.675], [8.143, 9.405, 6.309], [8.768, 4.555, 1.573], [7.822, 0.948, 8.932], [4.603, 1.945, 9.457], [0.089, 1.422, 6.702]], "O": [[7.287, 7.942, 8.195], [6.474, 4.436, 5.475], [3.345, 4.349, 9.188], [2.129, 0.833, 2.7], [8.2, 8.986, 1.662], [1.139, 5.541, 2.606], [1.192, 5.484, 5.449], [8.711, 4.137, 6.83], [7.371, 1.853, 4.79], [2.293, 2.016, 5.224], [3.224, 7.336, 1.18], [4.874, 7.159, 8.973], [3.489, 9.346, 9.425], [6.862, 0.994, 1.562], [1.073, 8.279, 2.938], [2.737, 1.035, 7.626], [0.662, 2.973, 2.665], [8.982, 4.39, 4.12], [7.052, 3.717, 0.044], [9.515, 3.114, 9.186], [6.499, 6.248, 0.914], [3.24, 7.157, 4.401], [3.45, 5.519, 6.849], [4.583, 2.041, 3.5], [9.184, 0.081, 4.112], [2.112, 2.383, 0.524], [5.525, 8.764, 0.967], [6.304, 5.467, 7.828], [8.698, 5.742, 9.154], [8.511, 6.625, 5.953], [1.29, 5.755, 8.465], [4.196, 3.772, 1.515], [9.974, 0.772, 1.356], [9.775, 7.824, 7.94], [5.326, 7.604, 6.072], [5.324, 0.149, 7.665], [1.751, 3.451, 7.314], [0.488, 7.307, 0.47], [3.493, 9.544, 4.572], [0.943, 8.988, 5.648], [3.806, 4.512, 4.052], [6.256, 3.967, 2.965], [6.897, 2.832, 7.62]], "Si": [[4.22, 8.117, 0.208], [8.69, 4.227, 9.933], [9.959, 4.439, 2.725], [1.742, 1.941, 6.707], [0.126, 6.696, 9.044], [4.61, 3.566, 3.076], [4.021, 0.625, 8.52], [2.423, 4.749, 7.933], [8.465, 7.829, 6.969], [7.053, 4.295, 6.929], [1.276, 1.794, 1.772], [9.728, 0.066, 5.753], [6.532, 9.422, 2.06], [3.566, 3.069, 0.194]]}}, "run_times": ["a learned potential's quench at 7 K/ps in LAMMPS, 4 melts to a run, 4 runs (398 to 400 atoms): 4,505 to 5,239 s each on 4 vCPUs (AMD EPYC).", "a learned potential's quench of 6 small cells in LAMMPS (79 atoms): 320 s on 4 vCPUs (AMD EPYC).", "r²SCAN relaxation, 6 runs (79 atoms): 16 to 63 s each on 16 vCPUs (AMD EPYC, Intel Xeon).", "r²SCAN single point, 6 runs (79 atoms): 7 to 12 s each on 16 vCPUs (AMD EPYC).", "HSE06 single point, 6 runs (79 atoms): 12 to 28 s each on 16 vCPUs (AMD EPYC, Intel Xeon)."]}